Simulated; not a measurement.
{"material": "P4/mmm TiAl(101) on R-3c AlF₃(10-11)", "family": "metals on semiconductors and insulators", "design": {"substrate": "AlF3", "film": "TiAl", "fit": 1}, "method": "One abrupt interface between two stoichiometric slabs in vacuum, at 0 K, with the film strained to the substrate. Indices are on the axes of each space group's standard setting. Each crystal was relaxed beforehand in r²SCAN+rVV10 in VASP. The learned potential PET-MAD ranked its faces and endings, and with D3 chose the arrangement, and but for magnetic metals and some other magnets set the film's thinning and inner displacements and each slab's far face, which DFT holds as they are. r²SCAN+rVV10 in our DFT code (PAW, 480 eV, dipole correction) relaxed up to 6 Å on each side of the interface, and the same atoms of each slab alone, for up to three pairs of endings. The values are those of the pair with the highest work of separation less the cost of its two cuts, which is the potential's less what the bare slabs gain in DFT. Band edges are those of the unstrained bulk crystals in HSE06, plus any spin–orbit shift from r²SCAN in VASP, lined up by the atoms' potentials in each slab's middle, and followed to the interface along any field there.", "check_against_measurements": {"summary": "The barriers were compared with published measurements on 249 pairs, whatever face was measured and with a pair's two barriers related by its measured gap, and were 0.45 eV off for electrons and 0.53 for holes (root mean square), with the largest misses on wide gaps. Their differences between two substrates under one metal beat predicting none, though for electrons only narrowly without the gaps of over 5 eV, but those between two metals on one substrate didn't: they were 0.44 eV off against 0.38, though 70% of those measured at 0.2 eV or more had the right sign. The works were compared with those of 62 pairs, mostly from liquid drops on ceramics or glass and then raised by 28% (the median by which the solid metals' calculated surface energies exceed their liquids' measured surface tensions), and were 0.76 J/m² too high on average, most of all on nitrides, SiC and diamond, and their differences were worse than predicting none (1.04 against 0.54 J/m²). The dipole is unchecked. Where two metals' barriers were calculated to differ by 0.65 eV or more, the measured difference was typically a third of that, so a ranking of metals is the calculation's, and may not hold in real contacts. The 25 electron barriers that were calculated at 0.6 eV or less, with 1.5 eV or more for holes, were 0.5 eV too low on average. About a fifth of the library was added after this comparison: most of its magnets, ordered alloys and semimetals, every crystal of over 24 atoms, and those with Pr, Nd or a noble gas. Eleven electron barriers with those metals, seven of them Cr's, were then 0.77 eV off, or 0.43 without Cr on BN, which was 2.2 eV too low. Three more were stopped unfinished.", "properties": {"electron barrier": {"bar": "missed, with an error in a change of substrate of 0.63 eV, against a bar of 0.40 and 1.31 for predicting no change", "least_change_taken_as_resolved": "0.65 eV"}, "hole barrier": {"bar": "missed, with an error in a change of substrate of 0.80 eV, against a bar of 0.40 and 1.71 for predicting no change", "least_change_taken_as_resolved": "0.8 eV"}}, "failed": {"a barrier's change between two metals on one substrate": "an error of 0.44 eV, against a bar of 0.40 and 0.38 for predicting no change", "work of separation": "an error in a change of 1.04 J/m², against a bar of 0.45 and 0.54 for predicting no change"}}, "known_limit": "Against measurements of liquid metals on crystals with a gap, this method's works of separation did worse than predicting no change. They are those of ideal, clean faces, and can be many times the measured ones, above all on diamond, SiC and nitrides. Our DFT code often warns that a k-mesh, which is shifted off Γ, lacks the crystal's symmetry. For 107 bulk crystals with that warning, the HSE06 gaps were within 0.1 eV of VASP's. Its effect on the slabs is untested.", "warnings": ["Nothing tests how far the two crystals would react in time, or whether this interface could be grown. Other faces, endings or oxygen contents can give very different values."], "caution": "Some of these results are doubtful; see the notes after them.", "substrate": {"formula": "AlF3", "space_group": "R-3c", "lattice_lengths_A": [4.795, 4.795, 12.48], "face": "(10-11)", "cells_in_the_ending": 2, "outer_planes_before_relaxing": "F, F₂ at 0.4 Å, Al₂ at 1.0 Å, F₂ at 1.6 Å", "on_the_relaxed_bare_face": "each element's outermost atom lies at a depth of 0.0 Å for F and 1.5 Å for Al", "hse06_gap_eV": 10.75, "r2scan_rvv10_gap_without_spin_orbit_coupling_eV": 9.22, "spin_orbit_coupling_included": false, "bare_ionisation_energy_eV": 14.04, "bare_electron_affinity_eV": 3.29}, "film": {"formula": "TiAl", "space_group": "P4/mmm", "lattice_lengths_A": [2.806, 2.806, 4.061], "face": "(101)", "cells_in_the_ending": 1, "outer_planes_before_relaxing": "TiAl, TiAl at 2.3 Å", "on_the_relaxed_bare_face": "each element's outermost atom lies at a depth of 0.0 Å for Al and 0.1 Å for Ti", "note": "The lattice lengths are the unstrained crystal's, and the bare levels the strained film's.", "bare_work_function_eV": 4.37}, "fit": "3 cells of TiAl(101) on 2 of AlF₃(10-11), with [10-1] along [01-1-1], in 42.0 Å² and 110 atoms; the film is strained by +3.0% and −1.8% in the plane and −0.1% along its normal", "values": {"electron_barrier_eV": 3.26, "hole_barrier_eV": 7.48, "work_of_separation_J_per_m2": 1.23, "shortest_distance_across_A": 1.94, "interface_dipole_eV": -2.19}, "standard_errors": {}, "definitions": {"electron_barrier_eV": "The substrate's conduction edge less the Fermi level.", "hole_barrier_eV": "The Fermi level less the substrate's valence edge.", "work_of_separation_J_per_m2": "The energy to part the interface into two relaxed slabs, with the film still strained.", "shortest_distance_across_A": "The shortest distance between an atom of the substrate and one of the film.", "interface_dipole_eV": "How far joining raises the film's levels against the substrate's, from where a common vacuum level puts them."}, "search": ["the learned potential PET-MAD, with D3's dispersion, relaxed 32 placings, and has a work of separation of 1.30 J/m² for this one", "AlF₃(10-11) is made neutral by a partly filled outer plane, and ends, before relaxing and in 2 cells of its face, in F, F₂ at 0.4 Å, Al₂ at 1.0 Å, F₂ at 1.6 Å", "TiAl ends, before relaxing and in one cell of its face, in TiAl, TiAl at 2.3 Å", "TiAl's (101) is (111) on the fcc-like axes that are often used for it"], "other_endings": [], "bonding": "shortest distance across 1.94 Å (Al–F, the film's atom first); contacts within 1.17 times their covalent radii and 0.7 Å of both atoms' shortest: Al–F 2.4 per nm² at 1.94 Å, Ti–F 4.8 per nm² at 1.95–2.04 Å, Ti–Al 2.4 per nm² at 2.90 Å", "structure": {"cell_A": [[-2.398, 4.384, 0.0], [-7.193, -4.384, 0.0], [0.0, 0.0, 44.8]], "symbols": "F F F Al Al F F F F F F Al Al F F F F F F Al Al F F F F F F Al Al F F F F F F Al Al F F F F F F Al Al F F F F F F Al Al F F F F F F Al Al F F F F F F Al Al F F F F F F Al Al F F F Ti Al Ti Al Ti Al Ti Al Ti Al Ti Al Ti Al Ti Al Ti Al Ti Al Ti Al Ti Al Ti Al Ti Al Ti Al", "substrate_atoms": 80, "positions_from_the_learned_potential_A": [[-0.26, 0.2, 6.87], [-2.26, 1.26, 8.15], [-4.74, 0.97, 6.96], [-0.45, 0.78, 8.39], [-4.09, 0.77, 8.44], [-8.36, 0.07, 8.97], [-3.38, -0.69, 9.0], [-7.07, -2.06, 8.97], [-4.14, 2.03, 9.6], [-1.02, -0.01, 9.87], [-5.74, 0.1, 9.41], [-2.39, -0.95, 10.51], [-7.22, -0.69, 10.14], [-3.78, -1.84, 11.02], [-8.62, -1.73, 10.92], [-7.65, 0.57, 11.33], [-2.92, 0.54, 11.36], [-6.19, -1.5, 11.48], [-3.84, 2.89, 11.87], [-4.83, -2.39, 12.33], [-2.37, 1.99, 12.33], [-5.75, 1.09, 12.93], [-0.96, 1.09, 12.93], [-4.31, -0.97, 13.32], [-1.91, 3.41, 13.32], [-5.75, -3.03, 13.72], [-3.35, 1.35, 13.72], [-7.19, -3.93, 14.31], [-4.8, 0.45, 14.31], [-1.44, -0.45, 14.9], [-6.24, -0.45, 14.9], [-5.28, 1.87, 15.29], [-7.68, -2.51, 15.29], [-3.84, -0.19, 15.69], [-8.63, -0.19, 15.69], [-2.4, -1.09, 16.28], [-7.19, -1.09, 16.28], [-3.35, 2.4, 16.87], [-5.75, -1.99, 16.87], [-1.91, 0.34, 17.26], [-6.71, 0.34, 17.26], [-3.35, -1.72, 17.66], [-8.15, -1.72, 17.66], [-4.8, -2.62, 18.25], [-2.4, 1.76, 18.25], [-6.24, -3.52, 18.84], [-3.84, 0.86, 18.84], [-2.88, 3.19, 19.23], [-5.28, -1.2, 19.23], [-1.44, 1.13, 19.63], [-6.24, 1.13, 19.63], [-7.19, -4.16, 20.22], [-4.8, 0.23, 20.22], [-8.15, -0.68, 20.81], [-3.35, -0.68, 20.81], [-6.71, -2.74, 21.2], [-4.31, 1.65, 21.2], [-0.96, -0.4, 21.63], [-5.74, -0.41, 21.63], [-2.41, -1.31, 22.17], [-7.19, -1.32, 22.18], [-3.83, -2.25, 22.78], [-1.48, 2.2, 22.75], [-7.65, 0.08, 23.23], [-2.97, 0.11, 23.16], [-6.23, -1.97, 23.6], [-3.88, 2.45, 23.6], [-4.77, -2.86, 24.17], [-2.44, 1.54, 24.1], [-5.73, 0.67, 24.89], [-0.97, 0.6, 24.55], [-4.22, -1.45, 25.14], [-1.91, 2.96, 25.13], [-8.15, 0.87, 25.57], [-3.31, 0.89, 25.58], [-0.08, 0.05, 25.96], [-4.73, -0.09, 26.17], [-3.78, 3.5, 26.74], [-6.17, -1.07, 26.65], [-7.9, -2.91, 26.84], [-3.03, -0.99, 37.82], [-5.42, 0.5, 37.93], [-3.72, 0.46, 35.54], [-6.12, 1.92, 35.57], [-4.44, 1.89, 33.26], [-4.44, -1.03, 33.26], [-2.75, -1.09, 30.95], [-5.17, 0.41, 30.97], [-3.51, 0.38, 28.77], [-5.87, 1.84, 28.62], [-5.43, -2.45, 37.82], [-7.82, -0.96, 37.93], [-6.12, -1.0, 35.54], [-8.52, 0.46, 35.57], [-6.84, 0.43, 33.26], [-6.84, -2.49, 33.26], [-5.17, -2.51, 30.98], [-7.54, -1.05, 30.99], [-5.82, -1.0, 28.6], [-8.24, 0.33, 28.8], [-0.64, 0.47, 37.82], [-3.02, 1.96, 37.93], [-1.32, 1.92, 35.54], [-3.73, 3.38, 35.57], [-2.04, 3.36, 33.26], [-2.04, 0.43, 33.26], [-0.37, 0.38, 30.97], [-2.74, 1.86, 30.98], [-8.22, -2.46, 28.72], [-3.45, 3.21, 28.64]], "relaxed_positions_A": [[-0.26, 0.2, 6.87], [-2.26, 1.26, 8.15], [-4.74, 0.97, 6.96], [-0.45, 0.78, 8.39], [-4.09, 0.77, 8.44], [-8.36, 0.07, 8.97], [-3.38, -0.69, 9.0], [-7.07, -2.06, 8.97], [-4.14, 2.03, 9.6], [-1.02, -0.01, 9.87], [-5.74, 0.1, 9.41], [-2.39, -0.95, 10.51], [-7.22, -0.69, 10.14], [-3.78, -1.84, 11.02], [-8.62, -1.73, 10.92], [-7.65, 0.57, 11.33], [-2.92, 0.54, 11.36], [-6.19, -1.5, 11.48], [-3.84, 2.89, 11.87], [-4.83, -2.39, 12.33], [-2.37, 1.99, 12.33], [-5.75, 1.09, 12.93], [-0.96, 1.09, 12.93], [-4.31, -0.97, 13.32], [-1.91, 3.41, 13.32], [-5.75, -3.03, 13.72], [-3.35, 1.35, 13.72], [-7.19, -3.93, 14.31], [-4.8, 0.45, 14.31], [-1.44, -0.45, 14.9], [-6.24, -0.45, 14.9], [-5.28, 1.87, 15.29], [-7.68, -2.51, 15.29], [-3.84, -0.19, 15.69], [-8.63, -0.19, 15.69], [-2.4, -1.09, 16.28], [-7.19, -1.09, 16.28], [-3.35, 2.4, 16.87], [-5.75, -1.99, 16.87], [-1.91, 0.34, 17.26], [-6.71, 0.34, 17.26], [-3.35, -1.72, 17.66], [-8.15, -1.72, 17.66], [-4.8, -2.62, 18.25], [-2.4, 1.76, 18.25], [-6.24, -3.52, 18.84], [-3.84, 0.86, 18.84], [-2.88, 3.19, 19.23], [-5.28, -1.2, 19.23], [-1.44, 1.13, 19.63], [-6.24, 1.13, 19.63], [-7.19, -4.16, 20.22], [-4.8, 0.23, 20.22], [-8.15, -0.68, 20.81], [-3.35, -0.68, 20.81], [-6.71, -2.74, 21.2], [-4.31, 1.65, 21.2], [-0.96, -0.4, 21.61], [-5.75, -0.41, 21.61], [-2.4, -1.31, 22.19], [-7.19, -1.32, 22.2], [-3.82, -2.24, 22.78], [-1.46, 2.19, 22.76], [-7.64, 0.1, 23.2], [-2.94, 0.12, 23.16], [-6.21, -1.96, 23.58], [-3.86, 2.45, 23.59], [-4.76, -2.86, 24.18], [-2.42, 1.53, 24.14], [-5.73, 0.67, 24.87], [-0.96, 0.58, 24.59], [-4.23, -1.43, 25.14], [-1.91, 2.95, 25.15], [-8.16, 0.87, 25.54], [-3.32, 0.89, 25.58], [-0.06, 0.03, 26.01], [-4.77, -0.09, 26.2], [-3.8, 3.53, 26.75], [-6.2, -1.07, 26.63], [-7.88, -2.91, 26.86], [-3.08, -0.89, 37.83], [-5.47, 0.6, 37.94], [-3.77, 0.55, 35.55], [-6.17, 2.01, 35.58], [-4.49, 1.99, 33.27], [-4.49, -0.93, 33.27], [-2.79, -1.02, 30.92], [-5.2, 0.51, 30.98], [-3.56, 0.49, 28.77], [-5.93, 1.93, 28.58], [-5.48, -2.36, 37.83], [-7.87, -0.87, 37.94], [-6.17, -0.91, 35.55], [-8.57, 0.55, 35.58], [-6.89, 0.53, 33.27], [-6.89, -2.39, 33.27], [-5.21, -2.43, 30.95], [-7.59, -0.95, 30.98], [-5.86, -0.86, 28.64], [-8.3, 0.38, 28.79], [-0.69, 0.57, 37.83], [-3.07, 2.06, 37.94], [-1.37, 2.01, 35.55], [-3.78, 3.48, 35.58], [-2.1, 3.45, 33.27], [-2.1, 0.53, 33.27], [-0.42, 0.47, 30.95], [-2.79, 1.96, 30.98], [-8.27, -2.34, 28.68], [-3.5, 3.28, 28.65]], "largest_force_eV_per_A": 0.044}, "notes_on_the_results": {"warnings": ["AlF₃'s bare levels, and so the dipole, are those of its partly filled plane, and may be far from a real surface's. So may the line-up, where the crystals hardly bond.", "Alone, the slab of AlF₃ has rearranged, moving an atom of F by 1.6 Å. Its bare levels are that slab's, and the work is measured against it."]}, "run_times": ["structure search with the learned potential PET-MAD and D3 (110 atoms): 352 s on 16 vCPUs (AMD EPYC).", "r²SCAN+rVV10 potentials and edges of a bulk crystal in our DFT code (8 atoms): 9 s on 16 vCPUs (AMD EPYC).", "HSE06 band edges of a bulk crystal in our DFT code (8 atoms): 10 s on 16 vCPUs (Intel Xeon).", "r²SCAN+rVV10 relaxation of a slab in our DFT code, 3 runs (30 to 110 atoms): 51 to 285 s each on 16 vCPUs (Intel Xeon).", "r²SCAN+rVV10 single point of a slab in our DFT code, 3 runs (30 to 110 atoms): 34 to 111 s each on 16 vCPUs (Intel Xeon)."]}